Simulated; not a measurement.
{"property": "migration barrier, by several methods", "host": "GaSb", "host_structure": "zinc-blende", "defect": "interstitial O", "charge": 0, "unpaired_electrons": 0, "definition": "The highest point of the lowest path that was found on which the guest can travel without end in at least one direction, counted from the defect's lowest form (a form is a relaxed local minimum), at a fixed charge and spin. As for diffusion in equilibrium, the path needn't pass through that form, though a guest that starts there has to get out of it first. The guest may take a host atom's site while that atom stays beside it (within 3.3 Å for the lowest form, unless the path has a lower one, and about 4.7 Å on the way, or 0.3 Å more in the larger cell). It leaves out the energy to form the defect, and any trapping at others. That path is r²SCAN's, for travel in all three dimensions. A rough first look in r²SCAN tried the charges +2, 0 and −2, and set aside +2, for which it had no lowest form that held its carriers. This one was taken as the lowest of the rest over part of the gap. It needn't be the stable one at a given Fermi level.", "in_every_method": "The structures are r²SCAN's, in fixed supercells on the host's r²SCAN lattice, and the other methods' values are at those. A method shares the doubts of those that it builds on. There is no zero-point, thermal or spin–orbit term, and the two functionals have no added dispersion term. The values are for supercells with no spin polarisation, and a state with opposite moments on two parts of the defect can be lower.", "check_against_measurements": "The measured barriers were of guests and vacancies, mostly in silicon, all under 2.1 eV, and none of a halogen. RPA+ and CCSD(T) came no nearer than r²SCAN. The search can miss a lower form or path, which no later method would mend, and a measured barrier can include trapping or be along a harder direction.", "methods": [{"method": "r²SCAN", "program": "dft", "how": "Plane-wave PAW DFT, on the host's r²SCAN lattice, with the supercell fixed and all atoms free. Forms were relaxed from many starts and joined by climbing-image elastic bands, in r²SCAN at 420 eV, in 64 sites with 2×2×2 k-points. The search then went on from its low forms and hops in 128 sites with one mean-value k-point. In all it took 53 relaxations and 35 bands in r²SCAN. r²SCAN's barrier is from single points on the deciding structures, at 520 eV with 2×2×2 k-points. Those runs were made earlier, and aren't among the times below.", "known_error": "It missed 20 measured barriers in covalent semiconductors by 0.11 eV on average (at worst 0.75 too low).", "barrier_eV": 1.33}, {"method": "HSE06", "program": "dft", "how": "r²SCAN's value, plus the change from r²SCAN to HSE06 in self-consistent single points, in 64 sites at 520 eV with 2×2×2 k-points.", "known_error": "It missed 20 measured barriers in covalent semiconductors by 0.14 eV on average (at worst 0.76 too low).", "barrier_eV": 1.45}, {"method": "RPA+ on r²SCAN's orbitals", "program": "dft", "how": "r²SCAN's value, plus the change from r²SCAN to exact exchange with random-phase correlation and a local short-range correction, evaluated once on r²SCAN's orbitals. That is for the whole cell of 64 sites at 500 eV, without the cores' correlation, at the one k-point (½, ½, 0).", "known_error": "It missed 19 measured barriers in covalent semiconductors by 0.11 eV on average (at worst 0.78 too low). Another k-point moved its change by up to 0.24 eV in a test with a small gap, and by 0.03 or less in four others.", "barrier_eV": 1.32, "each_run_with_its_scf": ["43.0 minutes on 32 vCPUs, with 29 GiB", "43.3 minutes on 32 vCPUs, with 29 GiB"]}, {"method": "RPA+ on HSE06's orbitals", "program": "dft", "how": "HSE06's value, plus the change from HSE06 to exact exchange with random-phase correlation and a local short-range correction, evaluated once on HSE06's orbitals. That is for the whole cell of 64 sites at 500 eV, without the cores' correlation, at the one k-point (½, ½, 0).", "known_error": "It missed 20 measured barriers in covalent semiconductors by 0.11 eV on average (at worst 0.77 too low). Other k-points moved its change by up to 0.05 eV in five hops in Si and Ge.", "barrier_eV": 1.35, "each_run_with_its_scf": ["50.8 minutes on 32 vCPUs, with 37 GiB", "61.6 minutes on 32 vCPUs, with 37 GiB"]}, {"method": "CCSD(T) embedded in RPA+", "program": "dft", "how": "The value in RPA+ on HSE06's orbitals, plus the change when coupled cluster with singles, doubles and perturbative triples replaces it for 52 electrons on and around 1 O, 1 Ga and 2 Sb, in the same cell and at the same k-point. It keeps about 8 to 11 virtual natural orbitals for each occupied one, with an MP2 correction for more. The rest of the crystal stays in RPA+.", "known_error": "It missed 20 measured barriers in covalent semiconductors by 0.11 eV on average (at worst 0.73 too low). A larger region or more virtual orbitals moved it by up to 0.03 eV in five simple closed-shell hops.", "doubts": ["Some of these results are doubtful; see the notes after them."], "barrier_eV": 1.34, "each_run_with_its_scf_and_rpa": ["103.7 minutes on 32 vCPUs, with 42 GiB", "101.9 minutes on 32 vCPUs, with 43 GiB"], "notes_on_the_results": {"doubts": ["The region's orbitals weren't clearly set apart from the rest in both structures, so the two regions may not be alike."]}}], "warnings_in_those_runs": {"correlation_precision": "With these settings, the correlated method runs partly below double precision."}, "structures": {"about": "r²SCAN's places in the smaller cell, in Å, of the atoms near the change, at the minimum and then at the saddle, where like atoms are paired by nearness. The saddle needn't lie beside the minimum, so the arrows needn't show a single hop, and an atom's periodic image may be nearer to the guest than the place that is shown. A star marks CCSD(T)'s region.", "unit_cell_ang": [[6.132, 0.0, 0.0], [0.0, 6.132, 0.0], [0.0, 0.0, 6.132]], "supercell_ang": [[0.0, 0.0, 12.265], [12.265, 0.0, 0.0], [0.0, 12.265, 0.0]], "atoms": ["O* 0.00 0.00 0.00 → 0.50 -0.44 -0.01", "Ga* 0.73 -0.68 -1.51 → 0.51 -0.44 -1.83", "Sb* -1.30 1.36 0.47 → -1.10 1.16 0.25", "Sb* 2.20 -2.13 0.10 → 2.09 -2.03 0.25", "Sb -1.04 -1.99 -2.95 → -1.11 -2.04 -3.04", "Sb 2.04 1.10 -2.94 → 2.10 1.17 -3.04", "Ga -2.72 -0.40 1.81 → -2.60 -0.40 1.71"]}, "run_times": ["r²SCAN single point, in the DFT code, 2 runs (65 atoms): 37 to 41 s each on 16 vCPUs (AMD EPYC).", "HSE06 single point, in the DFT code, 2 runs (65 atoms): 252 to 317 s each on 16 vCPUs (AMD EPYC).", "RPA+ single point on r²SCAN's orbitals, in the DFT code, 2 runs (65 atoms): 2,584 to 2,602 s each on 32 vCPUs (AMD EPYC).", "RPA+ single point on HSE06's orbitals, in the DFT code, 2 runs (65 atoms): 3,048 to 3,697 s each on 32 vCPUs (AMD EPYC).", "CCSD(T) within RPA+ single point on HSE06's orbitals, in the DFT code, 2 runs (65 atoms): 6,116 to 6,225 s each on 32 vCPUs (AMD EPYC)."]}